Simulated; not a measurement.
{"formula": "K2Pd(SO4)2", "space_group": "P-1", "property": "phonon spectrum", "method": {"name": "harmonic phonons by finite displacements in r²SCAN", "program": "The DFT code for the forces and phonopy 4.13 for the interpolation, with our own scripts for the force constants and sums", "known_error": "In our tests of r²SCAN on insulators without moments, the highest optical frequency at Γ, without any longitudinal shift, was typically 1.3% from the measured one (91 crystals) and the entropy at 298 K 1.2% (62), with nine in ten within about 6 and 4%, but one soft polar mode was 30% too low."}, "notes": ["The force constants are from frozen waves at 8 distinct wavevectors, on a superlattice that is at least 9 Å across.", "The LO–TO splitting is from Born charges and ε∞ found by perturbation theory with r²SCAN.", "The optical frequencies at Γ are without the shift of the longitudinal modes.", "The sums over the modes are given whether or not the crystal survives to each temperature, and leave out anharmonicity and thermal expansion.", "An instability between the calculated wavevectors could be missed, as could a weak one to a uniform strain.", "The Debye temperature is that of a Debye spectrum with the same mean frequency, and can lie far from the usual one, which rests on the sound waves.", "The dispersion's lines are in the reciprocal axes of the conventional cell, and run from Γ up to the wave that doubles the primitive cell. A point with * is interpolated, which is least sure for the lowest branches, and can make a real mode imaginary. At ζ = 0 the longitudinal modes have their shift for that direction. On a superlattice under 10 Å across, a low mode with * can be off by half or more, as one was in our test of HfVGe. Here the interpolation may well make the lowest modes too soft.", "Wavevectors q are in the reciprocal axes of the conventional cell.", "The remaining notes are on the crystal's structure and ground state.", "In our tests on compounds of Rh, Ir, Pd, Pt or Au with oxygen or a halogen, the gap in r²SCAN was typically 30 to 50% narrower than HSE06's, which may itself be too wide."], "caution": "Some of these results are doubtful; see the notes after them.", "values": {"has_imaginary_modes": false, "highest_frequency_cm-1": 1275, "optical_frequencies_at_gamma_cm-1": [72, 83, 93, 95, 100, 111, 121, 126, 151, 153, 160, 181, 186, 207, 249, 296, 302, 359, 406, 416, 512, 530, 578, 583, 627, 631, 655, 674, 916, 941, 944, 954, 1121, 1160, 1234, 1246], "highest_longitudinal_frequency_at_gamma_cm-1": 1273, "frequencies_at_zone_boundary_cm-1": {"q = (0, 1/2, 1/2)": [21, 49, 74, 78, 85, 97, 103, 106, 109, 132, 133, 152, 155, 162, 176, 190, 202, 248, 294, 302, 359, 405, 416, 512, 529, 577, 584, 629, 632, 651, 683, 918, 941, 942, 956, 1118, 1165, 1246, 1271], "q = (0, 0, 1/2)": [25, 32, 57, 66, 74, 88, 93, 110, 116, 130, 137, 150, 153, 162, 186, 194, 206, 246, 293, 304, 363, 406, 416, 514, 530, 577, 584, 628, 638, 657, 675, 916, 944, 953, 955, 1161, 1170, 1238, 1244], "q = (0, 1/2, 0)": [38, 39, 62, 67, 75, 99, 102, 107, 108, 127, 132, 150, 156, 160, 174, 196, 204, 246, 294, 306, 361, 405, 417, 513, 531, 577, 586, 625, 634, 654, 680, 918, 942, 946, 954, 1132, 1157, 1250, 1273], "q = (1/2, 0, 0)": [40, 47, 67, 84, 92, 99, 115, 120, 123, 133, 136, 154, 162, 171, 177, 184, 226, 259, 281, 288, 327, 407, 419, 522, 537, 576, 581, 622, 650, 652, 672, 932, 942, 945, 1043, 1126, 1128, 1238, 1246], "q = (1/2, 1/2, 0)": [45, 50, 70, 82, 97, 97, 101, 124, 131, 141, 148, 149, 157, 172, 173, 181, 226, 258, 281, 288, 328, 408, 417, 521, 537, 572, 584, 624, 651, 655, 669, 932, 945, 946, 1040, 1127, 1131, 1236, 1246], "q = (1/2, 1/2, 1/2)": [48, 66, 75, 91, 93, 102, 110, 120, 132, 139, 140, 150, 159, 167, 174, 183, 226, 259, 280, 288, 327, 406, 417, 521, 537, 573, 582, 620, 654, 658, 668, 934, 941, 948, 1039, 1122, 1138, 1233, 1251], "q = (1/2, 0, 1/2)": [50, 63, 78, 91, 94, 106, 110, 121, 122, 129, 136, 153, 166, 171, 176, 185, 224, 257, 281, 288, 325, 407, 416, 520, 538, 573, 583, 627, 649, 652, 672, 932, 939, 948, 1041, 1124, 1134, 1236, 1250]}, "dispersion_cm-1": {"(ζ, 0, 0)": {"ζ = 0": [0, 0, 0, 72, 83, 94, 95, 104, 111, 121, 127, 151, 155, 160, 181, 190, 207, 249, 296, 324, 359, 406, 416, 512, 533, 578, 590, 627, 631, 655, 675, 941, 944, 954, 1019, 1125, 1160, 1238, 1246], "ζ = 1/4*": [17, 26, 67, 78, 86, 95, 98, 105, 117, 134, 141, 150, 160, 164, 177, 189, 202, 259, 283, 324, 333, 410, 415, 525, 529, 575, 586, 626, 637, 661, 670, 927, 944, 958, 1031, 1124, 1146, 1238, 1247], "ζ = 1/2": [40, 47, 67, 84, 92, 99, 115, 120, 123, 133, 136, 154, 162, 171, 177, 184, 226, 259, 281, 288, 327, 407, 419, 522, 537, 576, 581, 622, 650, 652, 672, 932, 942, 945, 1043, 1126, 1128, 1238, 1246]}, "(0, ζ, 0)": {"ζ = 0": [0, 0, 0, 72, 83, 95, 95, 100, 111, 121, 126, 151, 154, 179, 181, 186, 212, 249, 296, 305, 363, 406, 416, 512, 531, 578, 586, 627, 633, 655, 679, 916, 944, 947, 954, 1135, 1160, 1246, 1269], "ζ = 1/4*": [22, 26, 46, 72, 78, 93, 98, 103, 111, 126, 128, 146, 155, 171, 180, 192, 207, 248, 295, 305, 362, 406, 416, 513, 531, 577, 586, 626, 634, 655, 679, 917, 943, 946, 955, 1133, 1159, 1248, 1271], "ζ = 1/2": [38, 39, 62, 67, 75, 99, 102, 107, 108, 127, 132, 150, 156, 160, 174, 196, 204, 246, 294, 306, 361, 405, 417, 513, 531, 577, 586, 625, 634, 654, 680, 918, 942, 946, 954, 1132, 1157, 1250, 1273]}, "(0, 0, ζ)": {"ζ = 0": [0, 0, 0, 72, 83, 93, 95, 107, 111, 121, 142, 151, 153, 160, 181, 191, 217, 249, 296, 304, 361, 406, 416, 512, 533, 578, 584, 627, 637, 655, 675, 916, 944, 953, 954, 1160, 1170, 1237, 1246], "ζ = 1/4*": [16, 20, 41, 65, 79, 92, 97, 108, 113, 123, 145, 147, 154, 161, 183, 193, 211, 248, 294, 304, 362, 406, 416, 513, 532, 577, 584, 628, 637, 656, 675, 916, 944, 953, 955, 1160, 1170, 1237, 1246], "ζ = 1/2": [25, 32, 57, 66, 74, 88, 93, 110, 116, 130, 137, 150, 153, 162, 186, 194, 206, 246, 293, 304, 363, 406, 416, 514, 530, 577, 584, 628, 638, 657, 675, 916, 944, 953, 955, 1161, 1170, 1238, 1244]}}, "density_of_states": {"bin_width_cm-1": 100, "percent_of_modes": [16, 26, 8, 5, 5, 10, 10, 0, 0, 9, 1, 5, 5]}, "mean_frequency_cm-1": 448, "mean_frequency_by_element_cm-1": {"K": 121, "Pd": 187, "S": 668, "O": 507}, "debye_temperature_of_the_mean_frequency_K": 860, "widest_gap_cm-1": 231, "branch_groups": [{"branches": 17, "range_cm-1": [0, 226], "kinetic_energy_percent": {"O": 43, "K": 35, "Pd": 13}}, {"branches": 1, "range_cm-1": [246, 264], "kinetic_energy_percent": {"O": 81, "S": 15}}, {"branches": 3, "range_cm-1": [274, 365], "kinetic_energy_percent": {"O": 64, "Pd": 23, "S": 12}}, {"branches": 2, "range_cm-1": [405, 419], "kinetic_energy_percent": {"O": 97}}, {"branches": 2, "range_cm-1": [512, 538], "kinetic_energy_percent": {"O": 93}}, {"branches": 2, "range_cm-1": [571, 591], "kinetic_energy_percent": {"O": 76, "S": 24}}, {"branches": 4, "range_cm-1": [620, 685], "kinetic_energy_percent": {"O": 80, "S": 18}}, {"branches": 4, "range_cm-1": [916, 1049], "kinetic_energy_percent": {"O": 76, "S": 24}}, {"branches": 2, "range_cm-1": [1118, 1175], "kinetic_energy_percent": {"O": 64, "S": 36}}, {"branches": 2, "range_cm-1": [1233, 1275], "kinetic_energy_percent": {"O": 55, "S": 45}}], "zero_point_energy_meV_per_atom": 83.3, "vibrational_free_energy_meV_per_atom": {"50 K": 83, "100 K": 80, "200 K": 68, "298 K": 49, "600 K": -43, "1000 K": -216}, "vibrational_entropy_J_per_K_mol_atoms": {"50 K": 2.8, "100 K": 7.6, "200 K": 15.6, "298 K": 21.8, "600 K": 35.5, "1000 K": 47.2}, "isochoric_heat_capacity_J_per_K_mol_atoms": {"50 K": 4.8, "100 K": 9.2, "200 K": 14.0, "298 K": 17.1, "600 K": 21.8, "1000 K": 23.6}, "isochoric_specific_heat_at_298_K_J_per_g_K": 0.59, "mean_on_site_force_constant_N_per_m": {"K": 38, "Pd": 339, "S": 1195, "O": 361}, "rms_displacement_along_one_axis_at_298_K_Å": null, "rms_displacement_along_one_axis_at_0_K_Å": null, "rms_displacement_by_axis_at_298_K_Å": null}, "structure": {"cell": {"a": 4.935, "b": 6.888, "c": 7.079, "alpha": 75.77, "beta": 83.42, "gamma": 68.19}, "sites": [["K", "2i", 0.3459, 0.3226, 0.2968], ["Pd", "1a", 0, 0, 0], ["S", "2i", 0.3942, 0.2599, 0.7961], ["O", "2i", 0.2124, 0.2058, 0.9745], ["O", "2i", 0.2461, 0.4787, 0.6887], ["O", "2i", 0.336, 0.7371, 0.122], ["O", "2i", 0.4669, 0.1025, 0.677]], "relaxed_in": "r²SCAN", "starting_structure": "a guess, made by putting other elements into another crystal's structure, and relaxing or resizing it with learned potentials"}, "ground_state": {"method": "r²SCAN", "program": "dft", "energy_above_hull_meV_per_atom": 0, "magnetic_order": "none"}, "notes_on_the_results": {"notes": ["No mode is imaginary at the wavevectors that were calculated. Between them the interpolation dips to 9i cm⁻¹ in a few modes, which is probably its own error. Calculated directly at q = (1/8, 0, 0), where it gave 7i, the lowest mode is 11 cm⁻¹.", "The zone's boundary is listed only where a wave doubles the cell. The softest mode there has 35% of its kinetic energy on O, 29% on Pd, 19% on K and 18% on S, and moves the atoms mostly along a.", "The displacements are unsettled and may be far off, and the sums at 50 to 200 K are less sure than the rest, since they rest on the longest waves, which the interpolation makes too soft."]}, "run_times": {"this_property": ["r²SCAN single point, 211 runs: from 6 s (13 atoms, 128 k-points) to 4.7 min (104 atoms, 25 k-points) on 16 vCPUs, summing to 1.8 h.", "r²SCAN DFPT permittivity and Born charges with their ground state (13 atoms, 72 k-points, further k-points of its own for the field's response): 29 s on 16 vCPUs (Intel Xeon).", "phonopy, phonon spectrum and thermal properties from given force constants (13 atoms): 5 s on 4 vCPUs (AMD EPYC).", "phonopy, phonon density of states from given force constants (13 atoms): 3 s on 4 vCPUs (AMD EPYC).", "phonopy, phonon dispersion from given force constants (13 atoms): 2 s on 4 vCPUs (AMD EPYC).", "Together these used 29 vCPU-hours."]}}